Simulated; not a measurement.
{"material": "P2₁ HfZrO₄(001) [ferroelectric hafnia (100)] on I222 Ag₂BaSnS₄(001)", "family": "junctions of semiconductors and insulators", "design": {"substrate": "Ag2BaSnS4", "film": "HfZrO4 P2_1", "fit": 1}, "method": "One abrupt interface between two stoichiometric slabs in vacuum, at 0 K, with the film strained to the substrate. Indices are on the axes of each space group's standard setting. Each crystal was relaxed beforehand in r²SCAN+rVV10 in VASP. The learned potential PET-MAD ranked its faces and endings, and with D3 chose the arrangement, and but for magnetic metals and some other magnets set the film's thinning and inner displacements and each slab's far face, which DFT holds as they are. r²SCAN+rVV10 in our DFT code (PAW, 480 eV, dipole correction) relaxed up to 6 Å on each side of the interface, and the same atoms of each slab alone, for up to three pairs of endings. The values are those of the pair with the highest work of separation less the cost of its two cuts, which is the potential's less what the bare slabs gain in DFT. Band edges are those of the unstrained bulk crystals in HSE06, plus any spin–orbit shift from r²SCAN in VASP, lined up by the atoms' potentials in each slab's middle, and followed to the interface along any field there.", "check_against_measurements": {"summary": "The valence offsets were compared with published measurements on 103 pairs, whatever face was measured, and the conduction offsets on 40, many of them derived from measured gaps. They were 0.91 and 0.93 eV off (root mean square). Half of the valence offsets were within 0.38 eV, but 19 missed by over 1 eV, and the worst by 3.9 eV. Sorted afterwards, those with a face that is said to be made neutral by a partly filled plane, or with a warning of a field, did no better than predicting no change, and those with a gap of over 6 eV were about 1.2 eV off. The work and the dipole are unchecked. About a fifth of the library was added after this comparison: most of its magnets, ordered alloys and semimetals, every crystal of over 24 atoms, and those with Pr, Nd or a noble gas.", "properties": {"valence offset": {"bar": "missed, with a mean error in a change of 0.92 eV, against a bar of 0.35 and 1.76 for predicting no change", "least_change_taken_as_resolved": "0.95 eV"}, "conduction offset": {"bar": "missed, with a mean error in a change of 0.70 eV, against a bar of 0.35 and 1.42 for predicting no change", "least_change_taken_as_resolved": "0.95 eV"}}}, "warnings": ["Under this face, HfZrO₄'s ordered cell has planes with unlike shares of Hf and Zr, where a random alloy's are alike. So its bare levels and the values belong to this ordering and ending, and needn't be the alloy's.", "HfZrO₄ is a small ordered cell, which stands for a crystal whose mixed atoms are usually disordered. Its gap and band edges may differ from a random one's by a few tenths of an eV.", "Nothing tests how far the two crystals would react in time, or whether this interface could be grown. Other faces, endings or oxygen contents can give very different values."], "caution": "Some of these results are doubtful; see the notes after them.", "substrate": {"formula": "Ag2BaSnS4", "space_group": "I222", "lattice_lengths_A": [6.845, 7.15, 8.089], "face": "(001)", "cells_in_the_ending": 1, "outer_planes_before_relaxing": "AgS₂, BaSn at 1.5 Å, AgS₂ at 3.0 Å", "on_the_relaxed_bare_face": "each element's outermost atom lies at a depth of 0.0 Å for S, 0.1 Å for Ag, 1.2 Å for Sn and 1.5 Å for Ba", "hse06_gap_eV": 1.32, "r2scan_rvv10_gap_without_spin_orbit_coupling_eV": 0.72, "spin_orbit_coupling_included": true, "bare_ionisation_energy_eV": 5.13, "bare_electron_affinity_eV": 3.81}, "film": {"formula": "HfZrO4", "space_group": "P2_1", "lattice_lengths_A": [5.039, 5.06, 5.247], "face": "(001)", "cells_in_the_ending": 1, "outer_planes_before_relaxing": "O, O at 0.5 Å, Hf at 1.0 Å, Hf at 1.4 Å (the cut goes through a plane of O₂, and leaves it partly filled, with O)", "on_the_relaxed_bare_face": "each element's outermost atom lies at a depth of 0.0 Å for O, 1.0 Å for Hf and 3.6 Å for Zr", "note": "The lattice lengths are the unstrained crystal's, and the bare levels the strained film's.", "hse06_gap_eV": 5.72, "r2scan_rvv10_gap_without_spin_orbit_coupling_eV": 4.6, "spin_orbit_coupling_included": true, "bare_ionisation_energy_eV": 8.91, "bare_electron_affinity_eV": 3.19}, "fit": "2 cells of HfZrO₄(001) on 1 of Ag₂BaSnS₄(001), with [1-10] along [100], in 48.9 Å² and 144 atoms; the film is strained by +0.1% and −4.2% in the plane and +1.8% along its normal", "values": {"valence_offset_eV": -3.11, "conduction_offset_eV": 1.29, "work_of_separation_J_per_m2": 0.55, "shortest_distance_across_A": 2.4, "interface_dipole_eV": 0.66, "alignment": "straddling (type I), with the lower conduction edge in Ag₂BaSnS₄ and the higher valence edge in Ag₂BaSnS₄"}, "standard_errors": {}, "definitions": {"valence_offset_eV": "The film's valence edge less the substrate's.", "conduction_offset_eV": "The film's conduction edge less the substrate's.", "work_of_separation_J_per_m2": "The energy to part the interface into two relaxed slabs, with the film still strained.", "shortest_distance_across_A": "The shortest distance between an atom of the substrate and one of the film.", "interface_dipole_eV": "How far joining raises the film's levels against the substrate's, from where a common vacuum level puts them."}, "search": ["the learned potential PET-MAD, with D3's dispersion, relaxed 32 placings of 2 pairs of endings, and has a work of separation of 0.55 J/m² for this one", "Ag₂BaSnS₄ ends, before relaxing and in one cell of its face, in AgS₂, BaSn at 1.5 Å, AgS₂ at 3.0 Å", "HfZrO₄ ends, before relaxing and in one cell of its face, in O, O at 0.5 Å, Hf at 1.0 Å, Hf at 1.4 Å (the cut goes through a plane of O₂, and leaves it partly filled, with O)", "HfZrO₄'s indices are on its ordered cell's axes, and its (001) is the (100) face of its parent ferroelectric hafnia", "HfZrO₄ is chiral, and the search may have laid it in either hand"], "other_endings": ["in the same DFT with HfZrO₄ ending in O, O at 0.5 Å, Zr at 1.1 Å, Zr at 1.4 Å (the cut goes through a plane of O₂, and leaves it partly filled, with O), which ranks 0.36 J/m² behind: valence offset −2.55 eV, conduction offset +1.85 eV, dipole +0.10 eV and work of separation 0.65 J/m², with a bare ionisation energy of 7.78 eV for HfZrO₄ and O–Ag nearest across (its joined cell's furthest atom, of O, moved 1.43 Å; less sure, for a rearranged joined cell and a rearranged bare slab)"], "bonding": "shortest distance across 2.40 Å (O–Sn, the film's atom first); contacts within 1.17 times their covalent radii and 0.7 Å of both atoms' shortest: Hf–S 4.1 per nm² at 2.70–2.76 Å, O–Ba 2.0 per nm² at 2.83 Å", "structure": {"cell_A": [[6.845, 0.0, 0.0], [0.0, 7.15, 0.0], [0.0, 0.0, 60.48]], "symbols": "Ag S S Ba Sn S S Ag Ag S S Ba Sn S S Ag Ag S S Ba Sn S S Ag Ag S S Ba Sn S S Ag Ag S S Ba Sn S S Ag Ag S S Ba Sn S S Ag O O Zr Zr O O O O Hf Hf O O O O Zr Zr O O O O Hf Hf O O O O Zr Zr O O O O Hf Hf O O O O Zr Zr O O O O Hf Hf O O O O Zr Zr O O O O Hf Hf O O O O Zr Zr O O O O Hf Hf O O O O Zr Zr O O O O Hf Hf O O O O Zr Zr O O O O Hf Hf O O", "substrate_atoms": 48, "positions_from_the_learned_potential_A": [[6.84, 0.02, 7.68], [4.92, 1.41, 7.61], [1.91, 5.76, 7.61], [0.0, 3.58, 9.12], [3.42, 0.01, 8.86], [4.76, 5.75, 10.31], [2.08, 1.41, 10.32], [6.84, 0.01, 10.63], [3.42, 3.58, 11.44], [1.38, 4.99, 11.67], [5.46, 2.16, 11.67], [3.42, 0.0, 13.03], [0.0, 3.58, 13.03], [1.39, 2.18, 14.41], [5.45, 4.97, 14.41], [3.42, 3.58, 14.55], [0.0, 0.0, 15.55], [4.81, 1.39, 15.69], [2.03, 5.76, 15.69], [0.0, 3.58, 17.07], [3.42, 0.0, 17.07], [4.81, 5.76, 18.45], [2.03, 1.39, 18.45], [0.0, 0.0, 18.6], [3.42, 3.58, 19.59], [1.39, 4.97, 19.74], [5.45, 2.18, 19.74], [3.42, 0.0, 21.12], [0.0, 3.58, 21.12], [1.39, 2.18, 22.5], [5.45, 4.97, 22.5], [3.42, 3.58, 22.64], [0.0, 0.0, 23.64], [4.81, 1.39, 23.78], [2.03, 5.76, 23.78], [0.0, 3.58, 25.16], [3.42, 0.0, 25.16], [4.83, 5.74, 26.48], [2.06, 1.45, 26.49], [6.84, 0.05, 27.01], [3.46, 3.58, 27.27], [1.35, 4.99, 27.79], [5.52, 2.18, 27.99], [3.41, 7.07, 29.13], [0.09, 3.62, 29.38], [1.76, 2.15, 30.25], [5.42, 5.2, 30.34], [3.64, 3.64, 30.1], [2.03, 1.25, 52.87], [2.09, 4.64, 52.74], [0.29, 4.74, 51.85], [3.79, 4.77, 51.73], [0.69, 6.49, 51.02], [0.35, 3.04, 50.73], [5.52, 4.87, 50.22], [2.39, 4.64, 49.91], [2.03, 6.62, 49.29], [1.95, 2.91, 48.97], [0.41, 5.95, 48.36], [3.55, 6.42, 47.94], [1.83, 1.06, 47.65], [2.14, 4.07, 47.15], [0.21, 4.72, 46.6], [3.74, 4.87, 46.25], [0.92, 6.42, 45.74], [0.41, 3.14, 45.18], [5.54, 4.93, 44.99], [2.61, 4.63, 44.45], [2.04, 6.65, 43.95], [1.93, 2.92, 43.6], [0.42, 5.88, 43.06], [3.53, 6.43, 42.53], [1.82, 1.06, 42.36], [2.14, 4.07, 41.81], [0.21, 4.72, 41.26], [3.74, 4.87, 40.91], [0.92, 6.42, 40.4], [0.41, 3.14, 39.84], [5.54, 4.93, 39.65], [2.61, 4.63, 39.11], [2.04, 6.65, 38.61], [1.92, 2.92, 38.26], [0.42, 5.88, 37.72], [3.54, 6.42, 37.2], [1.84, 1.06, 36.96], [2.12, 4.11, 36.47], [0.22, 4.72, 35.9], [3.73, 4.87, 35.58], [0.84, 6.42, 35.0], [0.38, 3.08, 34.62], [5.51, 4.92, 34.13], [2.45, 4.66, 33.7], [2.1, 6.6, 33.2], [1.86, 2.95, 32.91], [0.46, 6.59, 32.14], [3.67, 6.8, 31.91], [5.45, 4.82, 52.87], [5.51, 1.07, 52.74], [3.71, 1.17, 51.85], [0.36, 1.2, 51.73], [4.11, 2.92, 51.02], [3.77, 6.61, 50.73], [2.1, 1.29, 50.22], [5.81, 1.07, 49.91], [5.46, 3.04, 49.29], [5.37, 6.49, 48.97], [3.83, 2.38, 48.36], [0.13, 2.85, 47.94], [5.26, 4.64, 47.65], [5.56, 0.5, 47.15], [3.63, 1.15, 46.6], [0.32, 1.3, 46.25], [4.35, 2.85, 45.74], [3.83, 6.72, 45.18], [2.12, 1.35, 44.99], [6.03, 1.05, 44.45], [5.46, 3.07, 43.95], [5.35, 6.49, 43.6], [3.85, 2.31, 43.06], [0.11, 2.85, 42.53], [5.24, 4.64, 42.36], [5.56, 0.5, 41.81], [3.63, 1.15, 41.26], [0.32, 1.3, 40.91], [4.35, 2.85, 40.4], [3.83, 6.72, 39.84], [2.12, 1.35, 39.65], [6.03, 1.05, 39.11], [5.46, 3.07, 38.61], [5.35, 6.49, 38.26], [3.85, 2.31, 37.72], [0.12, 2.84, 37.21], [5.25, 4.65, 36.96], [5.55, 0.52, 36.47], [3.65, 1.14, 35.9], [0.32, 1.25, 35.58], [4.25, 2.88, 35.08], [3.8, 6.68, 34.59], [2.07, 1.33, 34.12], [5.85, 1.07, 33.78], [5.42, 2.99, 33.29], [5.43, 6.51, 32.87], [3.78, 2.72, 32.28], [0.08, 3.33, 32.05]], "relaxed_positions_A": [[6.84, 0.02, 7.68], [4.92, 1.41, 7.61], [1.91, 5.76, 7.61], [0.0, 3.58, 9.12], [3.42, 0.01, 8.86], [4.76, 5.75, 10.31], [2.08, 1.41, 10.32], [6.84, 0.01, 10.63], [3.42, 3.58, 11.44], [1.38, 4.99, 11.67], [5.46, 2.16, 11.67], [3.42, 0.0, 13.03], [0.0, 3.58, 13.03], [1.39, 2.18, 14.41], [5.45, 4.97, 14.41], [3.42, 3.58, 14.55], [0.0, 0.0, 15.55], [4.81, 1.39, 15.69], [2.03, 5.76, 15.69], [0.0, 3.58, 17.07], [3.42, 0.0, 17.07], [4.81, 5.76, 18.45], [2.03, 1.39, 18.45], [0.0, 0.0, 18.6], [3.42, 3.58, 19.59], [1.39, 4.97, 19.74], [5.45, 2.18, 19.74], [3.42, 0.0, 21.12], [0.0, 3.58, 21.12], [1.39, 2.18, 22.5], [5.45, 4.97, 22.5], [3.42, 3.58, 22.64], [0.0, 0.0, 23.64], [4.81, 1.39, 23.78], [2.03, 5.76, 23.78], [0.0, 3.58, 25.16], [3.42, 0.0, 25.16], [4.82, 5.71, 26.47], [2.06, 1.44, 26.5], [6.85, 0.02, 27.14], [3.43, 3.58, 27.11], [1.32, 4.95, 27.96], [5.51, 2.18, 28.12], [3.43, 7.05, 29.06], [0.08, 3.58, 29.58], [1.75, 2.0, 30.31], [5.31, 5.18, 30.4], [3.62, 3.51, 29.91], [2.02, 1.29, 52.82], [2.08, 4.68, 52.68], [0.28, 4.78, 51.8], [3.78, 4.81, 51.67], [0.68, 6.53, 50.97], [0.34, 3.08, 50.68], [5.52, 4.91, 50.16], [2.38, 4.68, 49.85], [2.03, 6.65, 49.24], [1.94, 2.95, 48.91], [0.41, 5.99, 48.31], [3.54, 6.46, 47.88], [1.83, 1.1, 47.59], [2.13, 4.11, 47.09], [0.2, 4.76, 46.54], [3.73, 4.91, 46.2], [0.92, 6.46, 45.69], [0.4, 3.18, 45.13], [5.53, 4.97, 44.93], [2.61, 4.67, 44.39], [2.03, 6.69, 43.89], [1.92, 2.96, 43.54], [0.42, 5.92, 43.01], [3.53, 6.46, 42.47], [1.81, 1.1, 42.3], [2.13, 4.11, 41.76], [0.2, 4.76, 41.2], [3.73, 4.91, 40.86], [0.92, 6.46, 40.35], [0.4, 3.18, 39.79], [5.53, 4.97, 39.6], [2.6, 4.67, 39.05], [2.03, 6.69, 38.56], [1.92, 2.96, 38.2], [0.42, 5.92, 37.67], [3.53, 6.46, 37.16], [1.83, 1.1, 36.91], [2.12, 4.14, 36.42], [0.22, 4.75, 35.85], [3.72, 4.9, 35.52], [0.88, 6.45, 34.98], [0.39, 3.12, 34.56], [5.51, 4.96, 34.09], [2.47, 4.68, 33.65], [2.09, 6.62, 33.15], [1.9, 2.96, 32.83], [0.44, 6.58, 32.14], [3.63, 6.88, 31.88], [5.45, 4.86, 52.82], [5.5, 1.11, 52.68], [3.71, 1.21, 51.8], [0.36, 1.24, 51.67], [4.11, 2.96, 50.97], [3.77, 6.65, 50.68], [2.09, 1.33, 50.16], [5.81, 1.11, 49.85], [5.45, 3.08, 49.24], [5.36, 6.53, 48.91], [3.83, 2.42, 48.31], [0.12, 2.88, 47.88], [5.25, 4.67, 47.59], [5.55, 0.54, 47.09], [3.63, 1.19, 46.54], [0.31, 1.34, 46.2], [4.34, 2.89, 45.69], [3.82, 6.76, 45.13], [2.11, 1.39, 44.93], [6.03, 1.09, 44.39], [5.45, 3.11, 43.89], [5.34, 6.53, 43.54], [3.84, 2.34, 43.01], [0.1, 2.89, 42.47], [5.24, 4.68, 42.3], [5.55, 0.54, 41.76], [3.63, 1.19, 41.2], [0.31, 1.33, 40.86], [4.34, 2.88, 40.35], [3.82, 6.76, 39.79], [2.11, 1.39, 39.6], [6.03, 1.09, 39.05], [5.45, 3.11, 38.56], [5.34, 6.53, 38.2], [3.84, 2.34, 37.67], [0.11, 2.88, 37.16], [5.24, 4.69, 36.92], [5.55, 0.55, 36.42], [3.65, 1.17, 35.84], [0.31, 1.28, 35.51], [4.28, 2.91, 35.04], [3.8, 6.71, 34.55], [2.08, 1.36, 34.08], [5.87, 1.1, 33.72], [5.45, 3.03, 33.24], [5.4, 6.53, 32.8], [3.82, 2.74, 32.25], [0.11, 3.38, 31.97]], "largest_force_eV_per_A": 0.07}, "notes_on_the_results": {"warnings": ["HfZrO₄'s bare levels, and so the dipole, are those of its partly filled plane, and may be far from a real surface's. So may the line-up, where the crystals hardly bond."]}, "run_times": ["structure search with the learned potential PET-MAD and D3 (144 atoms): 533 s on 16 vCPUs (AMD EPYC).", "r²SCAN+rVV10 potentials and edges of a bulk crystal in our DFT code, 2 runs (8 to 12 atoms): 7 to 9 s each on 16 vCPUs (AMD EPYC).", "HSE06 band edges of a bulk crystal in our DFT code, 2 runs (8 to 12 atoms): 9 to 15 s each on 16 vCPUs (AMD EPYC, Intel Xeon).", "r²SCAN+rVV10 relaxation of a slab in our DFT code, 5 runs (48 to 144 atoms): 40 to 862 s each on 16 vCPUs (Intel Xeon).", "r²SCAN+rVV10 single point of a slab in our DFT code, 5 runs (48 to 144 atoms): 38 to 577 s each on 16 vCPUs (AMD EPYC)."]}